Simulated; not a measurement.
{"series": "Paramagnetic pairs with Ge on a site of Al in α-Al₂O₃, at the charge -1", "what_changes": "its partner (a small v is a vacancy)", "about": "These values are gathered from the members' own records, and the series may have further members that aren't given here. A pair of members is compared in the methods that have both. The methods disagree on it if two put it in opposite orders, each by more than any stated margin, and it's otherwise too close to tell if one is within that margin. Signs are counted likewise. A percentage is null where the mean size is within the margin. Agreement between methods doesn't show that they're right.", "quantities": [{"quantity": "the principal hyperfine coupling of ²⁷Al, for the shell and along the axis where it's largest in HSE06, in MHz", "methods_and_checks": ["These are calculated by DFT in VASP, in HSE06, a dielectric-dependent PBE0, r²SCAN and PBEsol, all at HSE06's static structure, with no spin–orbit coupling. Even in the hybrids, a small isotropic part can be off by tens of per cent or more for that reason, as each record's tests on radicals show. Each cell has one k-point. For the same spin density a coupling goes as 1/S. Against measured couplings, HSE06's median error in size was 7% for nuclei other than transition-metal guests' own, which passed our check, and 39% for those, which missed it: d³ and d⁵ ions were too small, and the d⁷ and d⁸ ions of Co, Ni and Cu too large."], "members": [{"member": "C_Al, S = 1/2", "note": "never the lowest charge", "HSE06": -12.6, "DD-PBE0": -13.1, "r²SCAN": -13.7, "PBEsol": -8.24}, {"member": "Ca_Al, S = 1/2", "note": "never the lowest charge", "HSE06": 8.88, "DD-PBE0": 8.17, "r²SCAN": 8.92, "PBEsol": 11.8}, {"member": "Cl_O, S = 1/2", "HSE06": 57.2, "DD-PBE0": 52.7, "r²SCAN": 59.1, "PBEsol": 81.5}, {"member": "F_O, S = 1/2", "note": "never the lowest charge", "HSE06": 25.7, "DD-PBE0": 21.8, "r²SCAN": 26.9, "PBEsol": 47.4}, {"member": "Ge_Al, S = 1/2", "note": "never the lowest charge", "HSE06": -5.44, "DD-PBE0": -5.56, "r²SCAN": -5.47, "PBEsol": -5.28}, {"member": "H_i, S = 1/2", "HSE06": 4.99, "DD-PBE0": 4.64, "r²SCAN": 5.07, "PBEsol": 6.3}, {"member": "Hf_Al, S = 1/2", "HSE06": 5.74, "DD-PBE0": 5.29, "r²SCAN": 6.0, "PBEsol": 8.37}, {"member": "Mg_Al, S = 1/2", "note": "never the lowest charge", "HSE06": 7.62, "DD-PBE0": 6.98, "r²SCAN": 7.62, "PBEsol": 10.3}, {"member": "N_O, S = 1/2", "note": "never the lowest charge", "HSE06": 15.7, "DD-PBE0": 14.8, "r²SCAN": 16.2, "PBEsol": 19.5}, {"member": "Si_Al, S = 1/2", "note": "never the lowest charge", "HSE06": 51.2, "DD-PBE0": 46.6, "r²SCAN": 53.5, "PBEsol": 75.8}, {"member": "Zn_Al, S = 1/2", "note": "never the lowest charge", "HSE06": 8.32, "DD-PBE0": 7.6, "r²SCAN": 8.33, "PBEsol": 11.4}, {"member": "Zr_Al, S = 1/2", "note": "a small coupling of Zr is rough", "HSE06": 5.37, "DD-PBE0": 4.96, "r²SCAN": 5.6, "PBEsol": 7.79}, {"member": "v_Al, S = 1/2", "HSE06": -26.1, "DD-PBE0": -26.5, "r²SCAN": -23.9, "PBEsol": -19.5}], "agreement": {"margin": 1.0, "all methods": {"on_each_member's_sign": {"agree": 13, "disagree": 0}, "on_each_pair's_order": {"agree": 73, "disagree": 0, "too_close_to_tell": 5}}, "DD-PBE0 against HSE06": {"on_each_member's_sign": {"agree": 13, "disagree": 0}, "on_each_pair's_order": {"agree": 73, "disagree": 0, "too_close_to_tell": 5}, "mean_difference": -1.4, "mean_absolute_difference_as_percent_of_the_mean_size": 7.7, "mean_absolute_difference_in_changes_between_members_as_percent_of_their_mean_size": 6.5}, "r²SCAN against HSE06": {"on_each_member's_sign": {"agree": 13, "disagree": 0}, "on_each_pair's_order": {"agree": 73, "disagree": 0, "too_close_to_tell": 5}, "mean_difference": 0.584, "mean_absolute_difference_as_percent_of_the_mean_size": 4.2, "mean_absolute_difference_in_changes_between_members_as_percent_of_their_mean_size": 4.4}, "PBEsol against HSE06": {"on_each_member's_sign": {"agree": 13, "disagree": 0}, "on_each_pair's_order": {"agree": 73, "disagree": 0, "too_close_to_tell": 5}, "mean_difference": 7.74, "mean_absolute_difference_as_percent_of_the_mean_size": 42.8, "mean_absolute_difference_in_changes_between_members_as_percent_of_their_mean_size": 36.0}}}, {"quantity": "the principal hyperfine coupling of ¹⁷O, for the shell and along the axis where it's largest in HSE06, in MHz", "methods_and_checks": ["These are calculated by DFT in VASP, in HSE06, a dielectric-dependent PBE0, r²SCAN and PBEsol, all at HSE06's static structure, with no spin–orbit coupling. Even in the hybrids, a small isotropic part can be off by tens of per cent or more for that reason, as each record's tests on radicals show. Each cell has one k-point. For the same spin density a coupling goes as 1/S. Against measured couplings, HSE06's median error in size was 7% for nuclei other than transition-metal guests' own, which passed our check, and 39% for those, which missed it: d³ and d⁵ ions were too small, and the d⁷ and d⁸ ions of Co, Ni and Cu too large."], "members": [{"member": "C_Al, S = 1/2", "note": "never the lowest charge", "HSE06": -116.0, "DD-PBE0": -119.0, "r²SCAN": -117.0, "PBEsol": -106.0}, {"member": "Ca_Al, S = 1/2", "note": "never the lowest charge", "HSE06": -167.0, "DD-PBE0": -172.0, "r²SCAN": -172.0, "PBEsol": -150.0}, {"member": "Cl_O, S = 1/2", "HSE06": -70.6, "DD-PBE0": -70.1, "r²SCAN": -73.7, "PBEsol": -75.8}, {"member": "F_O, S = 1/2", "note": "never the lowest charge", "HSE06": -77.3, "DD-PBE0": -76.0, "r²SCAN": -80.2, "PBEsol": -87.7}, {"member": "Ge_Al, S = 1/2", "note": "never the lowest charge", "HSE06": -213.0, "DD-PBE0": -220.0, "r²SCAN": -218.0, "PBEsol": -189.0}, {"member": "H_i, S = 1/2", "HSE06": -79.3, "DD-PBE0": -81.6, "r²SCAN": -79.9, "PBEsol": -70.6}, {"member": "Hf_Al, S = 1/2", "HSE06": -65.3, "DD-PBE0": -67.1, "r²SCAN": -69.2, "PBEsol": -60.1}, {"member": "Mg_Al, S = 1/2", "note": "never the lowest charge", "HSE06": -173.0, "DD-PBE0": -178.0, "r²SCAN": -178.0, "PBEsol": -156.0}, {"member": "N_O, S = 1/2", "note": "never the lowest charge", "HSE06": -166.0, "DD-PBE0": -169.0, "r²SCAN": -167.0, "PBEsol": -156.0}, {"member": "Si_Al, S = 1/2", "note": "never the lowest charge", "HSE06": -66.6, "DD-PBE0": -66.1, "r²SCAN": -70.1, "PBEsol": -71.9}, {"member": "Zn_Al, S = 1/2", "note": "never the lowest charge", "HSE06": -169.0, "DD-PBE0": -174.0, "r²SCAN": -174.0, "PBEsol": -153.0}, {"member": "Zr_Al, S = 1/2", "note": "a small coupling of Zr is rough", "HSE06": -73.8, "DD-PBE0": -76.0, "r²SCAN": -77.2, "PBEsol": -67.1}, {"member": "v_Al, S = 1/2", "HSE06": -302.0, "DD-PBE0": -319.0, "r²SCAN": -313.0, "PBEsol": -197.0}], "agreement": {"margin": 1.0, "all methods": {"on_each_member's_sign": {"agree": 13, "disagree": 0}, "on_each_pair's_order": {"agree": 68, "disagree": 7, "too_close_to_tell": 3}}, "DD-PBE0 against HSE06": {"on_each_member's_sign": {"agree": 13, "disagree": 0}, "on_each_pair's_order": {"agree": 75, "disagree": 0, "too_close_to_tell": 3}, "mean_difference": -3.77, "mean_absolute_difference_as_percent_of_the_mean_size": 3.1, "mean_absolute_difference_in_changes_between_members_as_percent_of_their_mean_size": 5.9}, "r²SCAN against HSE06": {"on_each_member's_sign": {"agree": 13, "disagree": 0}, "on_each_pair's_order": {"agree": 75, "disagree": 0, "too_close_to_tell": 3}, "mean_difference": -3.88, "mean_absolute_difference_as_percent_of_the_mean_size": 2.9, "mean_absolute_difference_in_changes_between_members_as_percent_of_their_mean_size": 3.5}, "PBEsol against HSE06": {"on_each_member's_sign": {"agree": 13, "disagree": 0}, "on_each_pair's_order": {"agree": 70, "disagree": 6, "too_close_to_tell": 2}, "mean_difference": 15.3, "mean_absolute_difference_as_percent_of_the_mean_size": 13.8, "mean_absolute_difference_in_changes_between_members_as_percent_of_their_mean_size": 31.6}}}]}